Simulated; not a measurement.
{"property": "nucleation of a metal on a surface: a small cluster, flat against heaped", "metal": "Au", "atoms": 4, "substrate": "bare rutile TiO₂(110)", "series": ["Au clusters on bare rutile TiO₂(110), by the number of atoms", "Clusters of 4 atoms on bare rutile TiO₂(110), by the metal", "Clusters of 4 Au atoms, by the substrate"], "slab": "The slab was cut from the bulk crystal, with 3 trilayers, of which the lowest is held. Its back has split water, which stands in for the crystal below. Its cell has 126 atoms. Binding on this face swings with the number of layers. The slab's highest filled level lies in its lower half, about 0.3 eV inside the upper half's gap.", "method": "Plane-wave PAW DFT, with a dipole correction, a 2×2 k-mesh and 0.03 eV of Gaussian smearing, from which the energies are extrapolated to none. r²SCAN+rVV10 (cutoff 570 eV) chose the structures. PBEsol (510 eV) and rev-vdW-DF2 (510 eV) relaxed those again wherever they give a value, with no wider search. All are on r²SCAN+rVV10's lattice. HSE06+D3(BJ) (510 eV) gives single points on r²SCAN+rVV10's structures. In the DFT code each final energy had a search for lower electronic states with collinear spins, which doesn't try every magnetic order. There is no spin–orbit, zero-point or thermal term, and no vibrations were calculated. The free atom is in each method's lowest state, which needn't be the real atom's.", "search": "The learned potentials PET-MAD-S v1.6.0 and PET-OMat-S v1.0.0 (with D3) and a third one relaxed 450 random, grown and altered starts, and any that split or came within 4.3 Å of its periodic image was dropped. r²SCAN+rVV10 at 450 eV on a 1×1 k-mesh shifted off Γ began to relax 16 of their low structures, and went on with 6, of which 3 had the full settings. A potential also chose some of the relaxations' steps, but every structure here ends on DFT's own forces (at most 0.06 eV/Å, or 0.08 in the other relaxed methods).", "definitions": "A cluster is heaped if an atom sits on top of others, or stands over 1.2 Å above one and clearly further from the slab, so an upright one counts. Any other is called flat, and can be tilted, puckered or even three-dimensional. Either may be a saddle. One under which a bond of the slab has parted counts apart, as reacted. Reactions, alloying and defects weren't searched for. But for their difference, the energies are of the lower of flat and heaped, and a positive binding is a gain.", "known_errors": "This method missed our own marks against measurements. In r²SCAN+rVV10, dimers' binding on metals had a median error of 47% (0.09 eV; always guessing the measured median gives 34%), too strong in 6 of 14, with the right sign in 10 of 11 changes over 0.1 eV. Lone atoms' binding, nearly all on metals, had a median error of 26% (0.53 eV; always guessing the measured median gives 15%), too strong in 21 of 26, with the right sign in 48 of 62 changes over 0.1 eV. Whether the flat cluster of six is the lower gave the observed wetting in 50 of 59 pairs, and wrongly said 'wets' in 9 and 'does not wet' in 0, while guessing that metals alone are wetted gets 50. No nitride, silica or passivated face was among these. A search of twice the effort from another seed, on 25 random pairs of this sort, ended over 0.1 eV lower for 8 of 129 structures and as much higher for 1 (by at most 1.2 eV, or 11% of that one's binding against free atoms). It found 6 forms that the first hadn't, and missed 3. With a denser mesh (and a metal one layer thicker) or a wider sheet, the binding per atom of 12 clusters of four against free atoms moved by at most 0.09 eV (2%). Heaped less flat moved by at most 0.11 eV (10% of its mean size), but for one case whose new search missed the lowest heap, by 2.0 eV.", "energies_eV": {"heaped less flat, for the whole cluster (positive if flat is lower)": {"r²SCAN+rVV10": 0.58, "PBEsol": 0.27, "rev-vdW-DF2": 0.39, "HSE06+D3(BJ)": 0.56}, "binding per atom, against lone adatoms": {"r²SCAN+rVV10": 1.47, "PBEsol": 1.55, "rev-vdW-DF2": 1.44, "HSE06+D3(BJ)": 1.46}, "binding of the last atom, against a lone adatom": {"r²SCAN+rVV10": 2.09, "PBEsol": 1.91, "rev-vdW-DF2": 1.92}, "energy per atom over the bulk metal": {"r²SCAN+rVV10": 1.31, "PBEsol": 1.36, "rev-vdW-DF2": 1.17}, "binding per atom, against free atoms": {"r²SCAN+rVV10": 2.51, "PBEsol": 2.37, "rev-vdW-DF2": 2.2, "HSE06+D3(BJ)": 2.27}, "binding against two clusters, of 2 and 2 atoms": {"r²SCAN+rVV10": 0.74, "PBEsol": 0.64, "rev-vdW-DF2": 0.75, "HSE06+D3(BJ)": 0.75}}, "agreement_on_the_sign": {"heaped less flat, for the whole cluster (positive if flat is lower)": "all 4 methods agree", "binding per atom, against lone adatoms": "all 4 methods agree"}, "structures_in_r²SCAN+rVV10": {"surface_cell_ang": [[10.97, 0.0], [3.31, 10.46]], "flat": {"shape": "planar", "raised_atoms": 0, "distances_between_neighbours_ang": [2.56, 2.57, 2.69, 2.69], "each_atom's_nearest_in_the_slab_ang": ["O 2.23", "O 2.23", "Ti 2.86", "Ti 2.76, O 3.11, O 3.11"], "heights_over_the_clean_slab's_highest_atom_but_H_ang": [1.23, 1.23, 1.42, 1.41], "largest_move_of_a_slab_atom_but_H_ang": 0.24, "bader_charge_e": 0.1, "atoms'_Hirshfeld_moments_muB": [0.0, 0.0, 0.0, 0.0], "moment_of_the_cell_muB": 0.0, "highest_filled_and_lowest_empty_level_on_the_mesh_from_the_vacuum_eV": [-6.56, -4.91], "binding_within_the_cluster_lifted_off_and_frozen_eV": 6.69, "binding_of_that_frozen_cluster_to_the_slab_eV": 3.36, "distance_to_its_periodic_image_ang": 6.5, "atoms_from_its_middle_ang": ["Au 2.22 0.04 -0.09", "Au 0.70 2.11 -0.09", "Au -0.43 -0.31 0.09", "Au -2.49 -1.84 0.08"], "nearest_slab_atoms_ang": ["O 3.66 -1.18 -1.28", "O -0.02 3.85 -1.28", "Ti -2.90 -2.12 -2.63", "O -0.11 1.47 -2.67", "O 1.37 -0.54 -2.67", "Ti -0.54 -0.39 -2.76", "Ti 1.83 1.34 -2.74", "O 2.32 3.22 -2.49", "O 3.77 1.24 -2.50", "O -1.00 -2.28 -2.60", "O -2.48 -0.26 -2.59", "Ti 2.55 -2.18 -2.45", "Ti -1.32 3.09 -2.45", "O 1.34 -2.97 -1.35", "O -2.43 2.18 -1.35"]}, "heaped": {"shape": "planar", "raised_atoms": 2, "distances_between_neighbours_ang": [2.5, 2.52, 2.63, 2.7], "each_atom's_nearest_in_the_slab_ang": ["O 4.57", "O 3.39", "O 2.31, Ti 2.62", "O 2.06"], "heights_over_the_clean_slab's_highest_atom_but_H_ang": [4.26, 2.39, 1.15, 1.94], "largest_move_of_a_slab_atom_but_H_ang": 0.23, "bader_charge_e": 0.09, "atoms'_Hirshfeld_moments_muB": [0.0, 0.0, 0.0, 0.0], "moment_of_the_cell_muB": 0.0, "highest_filled_and_lowest_empty_level_on_the_mesh_from_the_vacuum_eV": [-5.8, -5.03], "binding_within_the_cluster_lifted_off_and_frozen_eV": 6.67, "binding_of_that_frozen_cluster_to_the_slab_eV": 2.79, "distance_to_its_periodic_image_ang": 7.0, "atoms_from_its_middle_ang": ["Au -1.01 0.83 1.82", "Au 0.63 -0.02 -0.04", "Au 2.35 -1.35 -1.28", "Au -1.97 0.55 -0.49"], "nearest_slab_atoms_ang": ["O -2.64 0.46 -2.44", "O 3.55 -2.95 -2.46", "Ti 1.70 -0.44 -3.65", "O 1.19 -2.35 -3.74", "O 3.68 -0.53 -3.73", "O -0.22 2.20 -2.46", "Ti -1.37 1.35 -3.56"]}}, "states_in_HSE06+D3(BJ)": {"flat": {"moment_of_the_cell_muB": 0.0, "highest_filled_and_lowest_empty_level_on_the_mesh_from_the_vacuum_eV": [-6.67, -4.42]}, "heaped": {"moment_of_the_cell_muB": 0.0, "highest_filled_and_lowest_empty_level_on_the_mesh_from_the_vacuum_eV": [-6.19, -4.59]}, "clean slab": {"band_edges_from_the_vacuum_on_a_2x2_mesh_through_Gamma_eV": [-8.27, -4.88]}, "D3's_part_of_heaped_less_flat_which_can_jump_with_coordination_eV": 0.65}, "lone_adatom": {"binding_against_the_free_atom_eV": {"r²SCAN+rVV10": 1.04, "PBEsol": 0.82, "rev-vdW-DF2": 0.76, "HSE06+D3(BJ)": 0.81}, "in_r²SCAN+rVV10": {"each_atom's_nearest_in_the_slab_ang": ["O 2.25"], "heights_over_the_clean_slab's_highest_atom_but_H_ang": [1.15], "largest_move_of_a_slab_atom_but_H_ang": 0.19, "bader_charge_e": 0.04, "atoms'_Hirshfeld_moments_muB": [0.7], "moment_of_the_cell_muB": 1.0, "highest_filled_and_lowest_empty_level_on_the_mesh_from_the_vacuum_eV": [-6.18, -5.12]}}, "free_atom's_unpaired_electrons": {"r²SCAN+rVV10": 1.0, "PBEsol": 1.0, "rev-vdW-DF2": 1.0, "HSE06+D3(BJ)": 1.0}, "bulk_metal_cohesive_energy_eV": {"r²SCAN+rVV10": 3.82, "PBEsol": 3.73, "rev-vdW-DF2": 3.37}, "clean_slab_in_r²SCAN+rVV10": {"band_edges_from_the_vacuum_on_a_2x2_mesh_through_Gamma_eV": [-7.53, -5.3]}, "other_runs": "Those of the lone adatom, the clean slab and the other references are in this pair's record of two atoms, and each smaller cluster's in its own.", "run_times": ["relaxations with a learned potential, and not DFT, 5 runs (130 atoms): 2 to 27 s each on one shared H100.", "search for a cluster's structures on the learned potential PET-MAD-S v1.6.0 (130 atoms): 817 s on 8 vCPUs (AMD EPYC).", "search for a cluster's structures on the learned potential PET-OMat-S v1.0.0 (130 atoms): 728 s on 8 vCPUs (AMD EPYC).", "r²SCAN+rVV10 points of a first look at a cluster, in the DFT code, 6 runs (130 atoms): 163 to 489 s each on 8 vCPUs (AMD EPYC, AMD EPYC 9755, Intel Xeon).", "r²SCAN+rVV10 points of a first look at a cluster (first steps chosen on PET-MAD-S v1.6.0, corrected to them), in the DFT code, 6 runs (130 atoms): 230 to 460 s each on 8 vCPUs (AMD EPYC, Intel Xeon).", "r²SCAN+rVV10 points of a first look at a cluster (first steps chosen on PET-OMat-S v1.0.0, corrected to them), in the DFT code, 4 runs (130 atoms): 167 to 665 s each on 8 vCPUs (AMD EPYC, Intel Xeon).", "r²SCAN+rVV10 points that relax a cluster (first steps chosen on PET-OMat-S v1.0.0, corrected to them), in the DFT code (130 atoms): 198 s on 8 vCPUs (Intel Xeon).", "r²SCAN+rVV10 points that relax a cluster (first steps chosen on PET-MAD-S v1.6.0, corrected to them), in the DFT code, 2 runs (130 atoms): 307 to 401 s each on 8 vCPUs (Intel Xeon).", "r²SCAN+rVV10 points that relax a cluster, in the DFT code, 3 runs (130 atoms): 125 to 166 s each on 8 vCPUs (AMD EPYC, Intel Xeon).", "r²SCAN+rVV10 points that relax a cluster, with the search for lower states (first steps chosen on PET-OMat-S v1.0.0, corrected to them), in the DFT code (130 atoms): 1,070 s on 16 vCPUs (Intel Xeon).", "r²SCAN+rVV10 points that relax a cluster, with the search for lower states, in the DFT code, 3 runs (130 atoms): 680 to 2,850 s each on 16 vCPUs (AMD EPYC, Intel Xeon).", "PBEsol points that relax a cluster, with the search for lower states (first steps chosen on PET-OMat-S v1.0.0, corrected to them), in the DFT code (130 atoms): 360 s on 16 vCPUs (Intel Xeon).", "rev-vdW-DF2 points that relax a cluster, with the search for lower states (first steps chosen on PET-OMat-S v1.0.0, corrected to them), in the DFT code (130 atoms): 307 s on 16 vCPUs (AMD EPYC).", "HSE06+D3(BJ) single point of a cluster on its slab, with the search for lower states, in the DFT code, 2 runs (130 atoms): 1,738 to 1,980 s each on 32 vCPUs (AMD EPYC, Intel Xeon).", "r²SCAN+rVV10 single points of a cluster lifted off its slab, with the search for lower states, in the DFT code, 2 runs (4 atoms): 167 to 215 s each on 8 vCPUs (Intel Xeon).", "PBEsol points that relax a cluster, with the search for lower states, in the DFT code (130 atoms): 441 s on 16 vCPUs (Intel Xeon).", "rev-vdW-DF2 points that relax a cluster, with the search for lower states, in the DFT code (130 atoms): 414 s on 16 vCPUs (Intel Xeon)."]}